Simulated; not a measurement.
{"formula": "Zr10Ge7", "space_group": "P-31m", "property": "orbital make-up of the electronic states", "method": {"name": "r²SCAN, with Löwdin's projections of the states", "program": "our DFT code", "known_error": "In our tests on 61 crystals, our DFT code and VASP agreed within 0.05 eV on a centre and 1 point on a share nine times in ten, but another choice of orbitals often changes a share by 10 to 60% of itself, and typically moves a centre by 0.1 eV, or by 0.3 for an early metal's d and 0.7 for a metal's p."}, "notes": ["Our DFT code projects the states on free atoms' orbitals, made orthogonal by Löwdin's method, and our own script averages over energy, so counts and shares are approximate.", "A shell's centre is the mean energy of the middle 80% of its filled states, over all its element's atoms, and its marks are the means around their 10% and 90% points. Its count includes its share of the bonds, so a formally empty shell has one too.", "Energies are from the Fermi level, and states are counted down to −17 eV. A shell may have gaps between its marks, so its centre is a mean and needn't be a level. Weight in a distant band can pull a mark far out, and the centre too.", "Densities of states are of both spins, and are converged to about 5%, except beside narrow peaks and in dips. Those at the Fermi level are averaged over about 0.1 eV, so beside a steep edge they take in its tail.", "The rest of the states lies in shells that aren't named, such as most elements' outer s, or in no orbital, as between the atoms. Most metals' empty p shells aren't projected on, so their neighbours' counts and shares take in part of that weight."], "values": {"filled_shells": {"Zr 4d": {"electrons_per_atom": 3.1, "centre_eV": -1.78, "lower_mark_eV": -5.6, "upper_mark_eV": -0.3}, "Ge 4s": {"electrons_per_atom": 1.3, "centre_eV": -8.7, "lower_mark_eV": -9.7, "upper_mark_eV": -6.5}, "Ge 4p": {"electrons_per_atom": 3.0, "centre_eV": -2.62, "lower_mark_eV": -4.4, "upper_mark_eV": -1.1}}, "states_at_the_fermi_level_per_eV_per_atom": 0.46, "mean_states_per_eV_per_atom_in_ranges_from_the_fermi_level": {"−1.5 to 0 eV": 0.75, "−0.3 to 0 eV": 0.67, "0 to 0.3 eV": 0.42, "0 to 1.5 eV": 0.45}, "shares_at_the_fermi_level_percent": {"Zr 4d": 87, "Ge 4p": 8, "the rest": 5}, "states_at_the_fermi_level_per_eV_per_atom_of_its_element": {"Zr 4d": 0.67, "Ge 4s": 0.004, "Ge 4p": 0.092}}, "structure": {"cell": {"a": 8.195, "c": 5.718}, "sites": [["Zr", "2c", "1/3", "2/3", 0], ["Zr", "2d", "1/3", "2/3", 0.5], ["Zr", "6k", 0.2638, 0, 0.2598], ["Ge", "1a", 0, 0, 0], ["Ge", "6k", 0.3886, 0, 0.7521]], "relaxed_in": "r²SCAN", "starting_structure": "a guess, made by putting other elements into another crystal's structure, and relaxing or resizing it with learned potentials"}, "ground_state": {"method": "r²SCAN", "program": "our DFT code", "energy_above_hull_meV_per_atom": 19, "magnetic_order": "none"}, "notes_on_the_results": {"notes": ["Within 1.5 eV of the Fermi level the density of states, per eV and atom and averaged over about 0.1 eV, is highest (0.97) at the lower end of that range. Within 1.5 eV of the Fermi level it is lowest (0.39) at +0.55 eV."]}, "run_times": {"this_property": ["Our DFT code, r²SCAN single point with density of states (17 atoms, 150 k-points, 1,200-point k-mesh for the density of states): 36 s on 16 vCPUs (AMD EPYC)."]}}